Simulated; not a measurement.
{"series": "Adsorption of single atoms on amorphous Si₃N₄ with 4.3 F and 4.3 NH per nm²", "what_changes": "the element", "about": "These values are gathered from the members' own records, and the series may have further members that aren't given here. A pair of members is compared in the methods that have both. The methods disagree on it if two put it in opposite orders, each by more than any stated margin, and it's otherwise too close to tell if one is within that margin. Signs are counted likewise. A percentage is null where the mean size is within the margin. Agreement between methods doesn't show that they're right.", "quantities": [{"quantity": "adsorption energy, in eV", "methods_and_checks": ["Plane-wave PAW DFT, with one adsorbate in a periodic slab's cell. A learned potential proposed the poses, r²SCAN+rVV10 relaxed the best, and the other functionals took its lowest structure, which they relaxed again on metals and left as it was elsewhere, so another form may be lower in them. Each value is for the lowest structure found in which the adsorbate stays whole, counted from the clean slab and the free adsorbate, and is negative for binding. A member that reacted in every start, or in effect in its lowest structure, is missing. Reactions weren't searched for and no barrier was calculated, so a member with no remark on a lower product may be only metastable too. Members can also differ in their cell, as each one's coverage shows, and unlike surfaces in their slab's thickness and in how fully they're ended."], "members": [{"member": "H", "note": "0.9 per nm²; H bonded to the surface's N at 1.02 Å, with 1 Si–N bond of the slab opened, reaching below the outermost atoms; counted from a metastable form of the clean slab; its class is unchecked against measurements", "r²SCAN+rVV10": -1.05, "rev-vdW-DF2": -1.1, "RPBE-D3": -1.07, "HSE06-D3": -0.95, "ωB97M-V": -0.84}, {"member": "N", "note": "0.9 per nm²; N bonded to the surface's Si at 1.70 Å, with 2 Si–N bonds of the slab opened, reaching below the outermost atoms; counted from a metastable form of the clean slab; its class is unchecked against measurements", "r²SCAN+rVV10": -2.86, "rev-vdW-DF2": -3.21, "RPBE-D3": -2.94, "HSE06-D3": -2.94, "ωB97M-V": -2.7}, {"member": "O", "note": "0.9 per nm²; O bonded to the surface's Si at 1.60 Å, with 3 Si–N bonds of the slab opened, reaching below the outermost atoms; counted from a metastable form of the clean slab; its class is unchecked against measurements", "r²SCAN+rVV10": -5.6, "rev-vdW-DF2": -5.69, "RPBE-D3": -5.23, "HSE06-D3": -5.48, "ωB97M-V": -5.53}, {"member": "Cl", "note": "0.9 per nm²; Cl bonded to the surface's Si at 2.04 Å, with 2 Si–N bonds of the slab opened; counted from a metastable form of the clean slab; its class is unchecked against measurements", "r²SCAN+rVV10": -2.25, "rev-vdW-DF2": -2.28, "RPBE-D3": -2.35, "HSE06-D3": -1.9, "ωB97M-V": -1.69}], "agreement": {"margin": 0.05, "all methods": {"on_each_member's_sign": {"agree": 4, "disagree": 0}, "on_each_pair's_order": {"agree": 6, "disagree": 0}}, "rev-vdW-DF2 against r²SCAN+rVV10": {"on_each_member's_sign": {"agree": 4, "disagree": 0}, "on_each_pair's_order": {"agree": 6, "disagree": 0}, "mean_difference": -0.13, "mean_absolute_difference_as_percent_of_the_mean_size": 4.4, "mean_absolute_difference_in_changes_between_members_as_percent_of_their_mean_size": 7.0}, "RPBE-D3 against r²SCAN+rVV10": {"on_each_member's_sign": {"agree": 4, "disagree": 0}, "on_each_pair's_order": {"agree": 6, "disagree": 0}, "mean_difference": 0.0425, "mean_absolute_difference_as_percent_of_the_mean_size": 4.8, "mean_absolute_difference_in_changes_between_members_as_percent_of_their_mean_size": 10.3}, "HSE06-D3 against r²SCAN+rVV10": {"on_each_member's_sign": {"agree": 4, "disagree": 0}, "on_each_pair's_order": {"agree": 6, "disagree": 0}, "mean_difference": 0.122, "mean_absolute_difference_as_percent_of_the_mean_size": 5.5, "mean_absolute_difference_in_changes_between_members_as_percent_of_their_mean_size": 9.2}, "ωB97M-V against r²SCAN+rVV10": {"on_each_member's_sign": {"agree": 4, "disagree": 0}, "on_each_pair's_order": {"agree": 6, "disagree": 0}, "mean_difference": 0.25, "mean_absolute_difference_as_percent_of_the_mean_size": 8.5, "mean_absolute_difference_in_changes_between_members_as_percent_of_their_mean_size": 10.7}}}]}